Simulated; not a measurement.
{"material": "P6₄22 TaSi₂(10-11) on P4₂/mnm TiO₂(100)", "family": "metals on semiconductors and insulators", "design": {"substrate": "TiO2", "film": "TaSi2", "fit": 1}, "method": "One abrupt interface between two stoichiometric slabs in vacuum, at 0 K, with the film strained to the substrate. Indices are on the axes of each space group's standard setting. Each crystal was relaxed beforehand in r²SCAN+rVV10 in VASP. The learned potential PET-MAD ranked its faces and endings, and with D3 chose the arrangement, and but for magnetic metals and some other magnets set the film's thinning and inner displacements and each slab's far face, which DFT holds as they are. r²SCAN+rVV10 in our DFT code (PAW, 480 eV, dipole correction) relaxed up to 6 Å on each side of the interface, and the same atoms of each slab alone, for up to three pairs of endings. The values are those of the pair with the highest work of separation less the cost of its two cuts, which is the potential's less what the bare slabs gain in DFT. Band edges are those of the unstrained bulk crystals in HSE06, plus any spin–orbit shift from r²SCAN in VASP, lined up by the atoms' potentials in each slab's middle, and followed to the interface along any field there.", "check_against_measurements": {"summary": "The barriers were compared with published measurements on 249 pairs, whatever face was measured and with a pair's two barriers related by its measured gap, and were 0.45 eV off for electrons and 0.53 for holes (root mean square), with the largest misses on wide gaps. Their differences between two substrates under one metal beat predicting none, though for electrons only narrowly without the gaps of over 5 eV, but those between two metals on one substrate didn't: they were 0.44 eV off against 0.38, though 70% of those measured at 0.2 eV or more had the right sign. The works were compared with those of 62 pairs, mostly from liquid drops on ceramics or glass and then raised by 28% (the median by which the solid metals' calculated surface energies exceed their liquids' measured surface tensions), and were 0.76 J/m² too high on average, most of all on nitrides, SiC and diamond, and their differences were worse than predicting none (1.04 against 0.54 J/m²). The dipole is unchecked. Where two metals' barriers were calculated to differ by 0.65 eV or more, the measured difference was typically a third of that, so a ranking of metals is the calculation's, and may not hold in real contacts. The 25 electron barriers that were calculated at 0.6 eV or less, with 1.5 eV or more for holes, were 0.5 eV too low on average. About a fifth of the library was added after this comparison: most of its magnets, ordered alloys and semimetals, every crystal of over 24 atoms, and those with Pr, Nd or a noble gas. Eleven electron barriers with those metals, seven of them Cr's, were then 0.77 eV off, or 0.43 without Cr on BN, which was 2.2 eV too low. Three more were stopped unfinished.", "properties": {"electron barrier": {"bar": "missed, with an error in a change of substrate of 0.63 eV, against a bar of 0.40 and 1.31 for predicting no change", "least_change_taken_as_resolved": "0.65 eV"}, "hole barrier": {"bar": "missed, with an error in a change of substrate of 0.80 eV, against a bar of 0.40 and 1.71 for predicting no change", "least_change_taken_as_resolved": "0.8 eV"}}, "failed": {"a barrier's change between two metals on one substrate": "an error of 0.44 eV, against a bar of 0.40 and 0.38 for predicting no change", "work of separation": "an error in a change of 1.04 J/m², against a bar of 0.45 and 0.54 for predicting no change"}}, "known_limit": "Against measurements of liquid metals on crystals with a gap, this method's works of separation did worse than predicting no change. They are those of ideal, clean faces, and can be many times the measured ones, above all on diamond, SiC and nitrides.", "warnings": ["Nothing tests how far the two crystals would react in time, or whether this interface could be grown. Other faces, endings or oxygen contents can give very different values."], "caution": "Some of these results are doubtful; see the notes after them.", "substrate": {"formula": "TiO2", "space_group": "P4_2/mnm", "lattice_lengths_A": [4.587, 4.587, 2.957], "face": "(100)", "cells_in_the_ending": 1, "outer_planes_before_relaxing": "O, Ti at 0.9 Å, O at 1.8 Å, O at 2.3 Å", "on_the_relaxed_bare_face": "each element's outermost atom lies at a depth of 0.0 Å for O and 1.0 Å for Ti", "hse06_gap_eV": 3.37, "r2scan_rvv10_gap_without_spin_orbit_coupling_eV": 2.21, "spin_orbit_coupling_included": false, "bare_ionisation_energy_eV": 8.38, "bare_electron_affinity_eV": 5.0}, "film": {"formula": "TaSi2", "space_group": "P6_422", "lattice_lengths_A": [4.767, 4.767, 6.553], "face": "(10-11)", "cells_in_the_ending": 1, "outer_planes_before_relaxing": "Si, TaSi at 0.5 Å, Ta at 1.1 Å, TaSi at 1.7 Å", "on_the_relaxed_bare_face": "each element's outermost atom lies at a depth of 0.0 Å for Si and 0.6 Å for Ta", "note": "The lattice lengths are the unstrained crystal's, and the bare levels the strained film's.", "bare_work_function_eV": 4.54}, "fit": "2 cells of TaSi₂(10-11) on 5 of TiO₂(100), with [1-210] along [010], in 67.8 Å² and 192 atoms; the film is strained by −3.8% and −4.5% in the plane and +2.0% along its normal", "values": {"electron_barrier_eV": 0.45, "hole_barrier_eV": 2.93, "work_of_separation_J_per_m2": 1.14, "shortest_distance_across_A": 1.69, "interface_dipole_eV": -0.91}, "standard_errors": {"electron_barrier_eV": 0.2, "hole_barrier_eV": 0.2, "interface_dipole_eV": 0.2}, "definitions": {"electron_barrier_eV": "The substrate's conduction edge less the Fermi level.", "hole_barrier_eV": "The Fermi level less the substrate's valence edge.", "work_of_separation_J_per_m2": "The energy to part the interface into two relaxed slabs, with the film still strained.", "shortest_distance_across_A": "The shortest distance between an atom of the substrate and one of the film.", "interface_dipole_eV": "How far joining raises the film's levels against the substrate's, from where a common vacuum level puts them.", "standard_errors": "Rough allowances for tied endings, a field in a slab, charge in r²SCAN's bands or a semimetal's gap on the k-mesh. They aren't statistical, and leave out the method's own error."}, "search": ["the learned potential PET-MAD, with D3's dispersion, relaxed 48 placings of 3 pairs of endings, and has a work of separation of 1.52 J/m² for this one", "TiO₂ ends, before relaxing and in one cell of its face, in O, Ti at 0.9 Å, O at 1.8 Å, O at 2.3 Å", "TaSi₂ ends, before relaxing and in one cell of its face, in Si, TaSi at 0.5 Å, Ta at 1.1 Å, TaSi at 1.7 Å", "TaSi₂ is chiral, and the search may have laid it in either hand"], "other_endings": ["in the same DFT with TaSi₂ ending in Si, Si at 0.7 Å, TaSi at 1.2 Å, Ta at 1.8 Å (the cut goes through a plane of Si₂, and leaves it partly filled, with Si), which ranks 0.12 J/m² behind: electron barrier 0.46 eV, hole barrier 2.91 eV, dipole −0.89 eV and work of separation 0.84 J/m², with a bare work function of 4.58 eV for TaSi₂ and Si–O nearest across (its joined cell's furthest atom, of Si, moved 1.66 Å; less sure, for charge in r²SCAN's own bands, a rearranged joined cell and the start of a reaction or of mixing)", "in the same DFT with TaSi₂ ending in Si₂, Si at 0.7 Å, TaSi at 1.2 Å, Ta at 1.8 Å, which ranks 0.13 J/m² behind: electron barrier 0.45 eV, hole barrier 2.92 eV, dipole −0.38 eV and work of separation 1.00 J/m², with a bare work function of 5.08 eV for TaSi₂ and Si–O nearest across (its joined cell's furthest atom, of Si, moved 0.72 Å; less sure, for charge in r²SCAN's own bands)"], "bonding": "shortest distance across 1.69 Å (Si–O, the film's atom first); contacts within 1.17 times their covalent radii and 0.7 Å of both atoms' shortest: Si–O 4.4 per nm² at 1.69–1.74 Å, Ta–O 4.4 per nm² at 1.99–2.38 Å, Si–Ti 2.9 per nm² at 2.66–3.08 Å", "structure": {"cell_A": [[0.0, 4.587, 0.0], [-14.787, 0.0, 0.0], [0.0, 0.0, 46.08]], "symbols": "O Ti O O Ti O O Ti O O Ti O O Ti O O Ti O O Ti O O Ti O O Ti O O Ti O O Ti O O Ti O O Ti O O Ti O O Ti O O Ti O O Ti O O Ti O O Ti O O Ti O O Ti O O Ti O O Ti O O Ti O O Ti O O Ti O O Ti O O Ti O O Ti O O Ti O O Ti O O Ti O O Ti O O Ti O O Ti O O Ti O O Ti O O Ti O O Ti O O Ti O Si Si Si Si Ta Ta Ta Si Si Si Si Si Si Ta Ta Ta Si Si Si Si Si Si Ta Ta Ta Si Si Si Si Si Si Ta Ta Ta Si Si Si Si Si Si Ta Ta Ta Si Si Si Si Si Si Ta Ta Ta Si Si Si Si Si Si Ta Ta Ta Si Si Si Si Si Si Ta Ta Ta Si Si", "substrate_atoms": 120, "positions_from_the_learned_potential_A": [[-11.83, 1.71, 6.59], [-10.35, 2.21, 7.57], [-11.83, 3.41, 8.35], [-10.35, 1.0, 8.94], [-11.84, 4.55, 9.81], [-10.35, 3.74, 10.71], [-11.83, 1.45, 11.22], [-10.35, 2.29, 12.12], [-11.83, 3.19, 13.02], [-10.35, 0.9, 13.52], [-11.83, 0.0, 14.42], [-10.35, 3.69, 15.32], [-11.83, 1.4, 15.81], [-10.35, 2.29, 16.71], [-11.83, 3.19, 17.61], [-10.35, 0.9, 18.11], [-11.83, 0.0, 19.01], [-10.35, 3.69, 19.97], [-11.8, 1.37, 20.5], [-10.31, 2.37, 21.36], [-11.88, 3.26, 22.23], [-10.32, 0.96, 22.98], [-11.77, 0.0, 23.55], [-10.76, 3.53, 24.69], [-8.87, 1.71, 6.59], [-7.4, 2.21, 7.57], [-8.87, 3.41, 8.35], [-7.39, 1.0, 8.94], [-8.88, 4.55, 9.81], [-7.39, 3.74, 10.71], [-8.87, 1.45, 11.22], [-7.39, 2.29, 12.12], [-8.87, 3.19, 13.02], [-7.39, 0.9, 13.52], [-8.87, 0.0, 14.42], [-7.39, 3.69, 15.32], [-8.87, 1.4, 15.81], [-7.39, 2.29, 16.71], [-8.87, 3.19, 17.61], [-7.39, 0.9, 18.11], [-8.87, 0.0, 19.01], [-7.41, 3.69, 19.95], [-8.89, 1.4, 20.51], [-7.5, 2.34, 21.37], [-8.9, 3.23, 22.36], [-7.44, 1.02, 22.94], [-8.93, 4.51, 23.96], [-7.11, 3.64, 24.46], [-5.92, 1.71, 6.59], [-4.44, 2.21, 7.57], [-5.91, 3.41, 8.35], [-4.44, 1.0, 8.94], [-5.92, 4.55, 9.81], [-4.44, 3.74, 10.71], [-5.91, 1.45, 11.22], [-4.44, 2.29, 12.12], [-5.91, 3.19, 13.02], [-4.44, 0.9, 13.52], [-5.91, 0.0, 14.42], [-4.44, 3.69, 15.32], [-5.91, 1.4, 15.81], [-4.44, 2.29, 16.71], [-5.91, 3.19, 17.61], [-4.44, 0.9, 18.11], [-5.91, 0.0, 19.01], [-4.43, 3.69, 19.91], [-5.95, 1.36, 20.5], [-4.49, 2.27, 21.18], [-5.87, 3.31, 22.14], [-4.4, 1.13, 22.79], [-5.92, 0.06, 23.33], [-4.3, 4.05, 24.6], [-2.96, 1.71, 6.59], [-1.48, 2.21, 7.57], [-2.95, 3.41, 8.35], [-1.48, 1.0, 8.94], [-2.97, 4.55, 9.81], [-1.48, 3.74, 10.71], [-2.96, 1.45, 11.22], [-1.48, 2.29, 12.12], [-2.96, 3.19, 13.02], [-1.48, 0.9, 13.52], [-2.96, 0.0, 14.42], [-1.48, 3.69, 15.32], [-2.96, 1.4, 15.81], [-1.48, 2.29, 16.71], [-2.96, 3.19, 17.61], [-1.48, 0.9, 18.11], [-2.96, 0.0, 19.01], [-1.48, 3.71, 19.93], [-2.95, 1.39, 20.44], [-1.46, 2.3, 21.19], [-2.95, 3.29, 22.16], [-1.48, 1.13, 22.76], [-2.94, 0.01, 23.35], [-1.46, 4.12, 24.59], [-0.0, 1.71, 6.59], [-13.31, 2.21, 7.57], [-14.78, 3.41, 8.35], [-13.31, 1.0, 8.94], [-0.01, 4.55, 9.81], [-13.31, 3.74, 10.71], [-14.79, 1.45, 11.22], [-13.31, 2.29, 12.12], [0.0, 3.19, 13.02], [-13.31, 0.9, 13.52], [0.0, 0.0, 14.42], [-13.31, 3.69, 15.32], [0.0, 1.4, 15.81], [-13.31, 2.29, 16.71], [0.0, 3.19, 17.61], [-13.31, 0.9, 18.11], [0.0, 0.0, 19.01], [-13.31, 3.69, 19.93], [-14.78, 1.39, 20.45], [-13.23, 2.28, 21.25], [-14.79, 3.27, 22.21], [-13.31, 1.06, 22.84], [-0.03, 0.05, 23.35], [-13.59, 4.21, 24.86], [-8.56, 2.11, 39.38], [-11.04, 2.0, 39.49], [-5.96, 3.09, 38.85], [-10.65, 4.4, 38.38], [-8.11, 4.4, 38.18], [-5.31, 0.81, 37.66], [-9.9, 2.06, 37.03], [-7.4, 2.12, 37.01], [-4.67, 3.11, 36.55], [-6.76, 4.3, 35.87], [-9.23, 4.31, 35.89], [-11.32, 3.15, 35.24], [-8.57, 2.11, 34.75], [-6.06, 2.05, 34.66], [-10.66, 0.87, 34.11], [-7.85, 4.34, 33.54], [-5.35, 4.4, 33.46], [-10.0, 3.16, 32.98], [-4.7, 2.01, 32.34], [-7.15, 2.01, 32.33], [-9.23, 0.86, 31.69], [-6.51, 4.38, 31.27], [-11.4, 2.06, 31.1], [-8.63, 3.16, 30.6], [-5.78, 2.02, 30.08], [-10.67, 4.42, 29.88], [-7.96, 0.86, 29.51], [-10.01, 2.02, 28.72], [-5.12, 4.3, 28.9], [-7.19, 3.18, 28.43], [-11.78, 4.47, 27.57], [-9.25, 4.32, 27.58], [-6.57, 0.91, 27.24], [-11.05, 2.25, 26.34], [-8.67, 1.72, 26.03], [-6.74, 3.22, 26.05], [-1.16, 4.41, 39.38], [-3.65, 4.3, 39.49], [-13.36, 0.8, 38.85], [-3.26, 2.11, 38.38], [-0.71, 2.1, 38.18], [-12.71, 3.11, 37.66], [-2.51, 4.36, 37.03], [-0.0, 4.41, 37.01], [-12.06, 0.81, 36.55], [-14.15, 2.01, 35.87], [-1.84, 2.02, 35.89], [-3.93, 0.86, 35.24], [-1.17, 4.4, 34.75], [-13.45, 4.34, 34.66], [-3.27, 3.17, 34.11], [-0.46, 2.05, 33.54], [-12.74, 2.1, 33.46], [-2.61, 0.86, 32.98], [-12.09, 4.31, 32.34], [-14.54, 4.31, 32.33], [-1.84, 3.16, 31.69], [-13.9, 2.11, 31.18], [-4.0, 4.33, 31.17], [-1.2, 0.87, 30.55], [-13.18, 4.37, 29.93], [-3.29, 2.09, 29.92], [-0.54, 3.15, 29.38], [-2.65, 4.29, 28.8], [-12.47, 2.05, 28.71], [-14.59, 0.87, 28.0], [-4.46, 2.1, 27.69], [-2.01, 2.0, 27.62], [-13.93, 3.18, 26.95], [-4.03, 4.35, 26.53], [-1.47, 4.22, 26.31], [-13.16, 0.94, 25.93]], "relaxed_positions_A": [[-11.83, 1.71, 6.59], [-10.35, 2.21, 7.57], [-11.83, 3.41, 8.35], [-10.35, 1.0, 8.94], [-11.84, 4.55, 9.81], [-10.35, 3.74, 10.71], [-11.83, 1.45, 11.22], [-10.35, 2.29, 12.12], [-11.83, 3.19, 13.02], [-10.35, 0.9, 13.52], [-11.83, 0.0, 14.42], [-10.35, 3.69, 15.32], [-11.83, 1.4, 15.81], [-10.35, 2.29, 16.71], [-11.83, 3.19, 17.61], [-10.35, 0.9, 18.11], [-11.83, 0.0, 19.01], [-10.35, 3.66, 19.96], [-11.82, 1.32, 20.5], [-10.31, 2.34, 21.34], [-11.89, 3.22, 22.24], [-10.34, 0.82, 23.05], [-11.85, 0.0, 23.49], [-10.92, 3.48, 24.71], [-8.87, 1.71, 6.59], [-7.4, 2.21, 7.57], [-8.87, 3.41, 8.35], [-7.39, 1.0, 8.94], [-8.88, 4.55, 9.81], [-7.39, 3.74, 10.71], [-8.87, 1.45, 11.22], [-7.39, 2.29, 12.12], [-8.87, 3.19, 13.02], [-7.39, 0.9, 13.52], [-8.87, 0.0, 14.42], [-7.39, 3.69, 15.32], [-8.87, 1.4, 15.81], [-7.39, 2.29, 16.71], [-8.87, 3.19, 17.61], [-7.39, 0.9, 18.11], [-8.87, 0.0, 19.01], [-7.41, 3.69, 19.94], [-8.89, 1.37, 20.48], [-7.5, 2.31, 21.38], [-8.91, 3.17, 22.4], [-7.3, 1.05, 22.84], [-9.11, 4.1, 24.15], [-7.15, 3.6, 24.5], [-5.92, 1.71, 6.59], [-4.44, 2.21, 7.57], [-5.91, 3.41, 8.35], [-4.44, 1.0, 8.94], [-5.92, 4.55, 9.81], [-4.44, 3.74, 10.71], [-5.91, 1.45, 11.22], [-4.44, 2.29, 12.12], [-5.91, 3.19, 13.02], [-4.44, 0.9, 13.52], [-5.91, 0.0, 14.42], [-4.44, 3.69, 15.32], [-5.91, 1.4, 15.81], [-4.44, 2.29, 16.71], [-5.91, 3.19, 17.61], [-4.44, 0.9, 18.11], [-5.91, 0.0, 19.01], [-4.42, 3.69, 19.9], [-5.92, 1.38, 20.43], [-4.51, 2.29, 21.2], [-5.86, 3.31, 22.15], [-4.42, 1.09, 22.77], [-5.95, 0.05, 23.39], [-4.29, 4.12, 24.67], [-2.96, 1.71, 6.59], [-1.48, 2.21, 7.57], [-2.95, 3.41, 8.35], [-1.48, 1.0, 8.94], [-2.97, 4.55, 9.81], [-1.48, 3.74, 10.71], [-2.96, 1.45, 11.22], [-1.48, 2.29, 12.12], [-2.96, 3.19, 13.02], [-1.48, 0.9, 13.52], [-2.96, 0.0, 14.42], [-1.48, 3.69, 15.32], [-2.96, 1.4, 15.81], [-1.48, 2.29, 16.71], [-2.96, 3.19, 17.61], [-1.48, 0.9, 18.11], [-2.96, 0.0, 19.01], [-1.47, 3.7, 19.93], [-2.95, 1.39, 20.44], [-1.48, 2.31, 21.2], [-2.95, 3.28, 22.21], [-1.49, 1.09, 22.76], [-2.97, 0.02, 23.39], [-1.49, 4.18, 24.67], [-0.0, 1.71, 6.59], [-13.31, 2.21, 7.57], [-14.78, 3.41, 8.35], [-13.31, 1.0, 8.94], [-0.01, 4.55, 9.81], [-13.31, 3.74, 10.71], [-14.79, 1.45, 11.22], [-13.31, 2.29, 12.12], [0.0, 3.19, 13.02], [-13.31, 0.9, 13.52], [0.0, 0.0, 14.42], [-13.31, 3.69, 15.32], [0.0, 1.4, 15.81], [-13.31, 2.29, 16.71], [0.0, 3.19, 17.61], [-13.31, 0.9, 18.11], [0.0, 0.0, 19.01], [-13.32, 3.66, 19.92], [-14.8, 1.38, 20.45], [-13.25, 2.29, 21.24], [-14.79, 3.25, 22.26], [-13.35, 1.02, 22.82], [-0.07, 0.04, 23.41], [-13.61, 4.38, 24.96], [-8.68, 2.23, 39.54], [-11.16, 2.12, 39.64], [-6.08, 3.21, 39.01], [-10.77, 4.53, 38.54], [-8.23, 4.52, 38.34], [-5.43, 0.93, 37.81], [-10.02, 2.18, 37.19], [-7.51, 2.24, 37.16], [-4.79, 3.23, 36.71], [-6.88, 4.42, 36.03], [-9.35, 4.43, 36.04], [-11.44, 3.27, 35.39], [-8.68, 2.23, 34.91], [-6.18, 2.17, 34.82], [-10.78, 0.99, 34.27], [-7.97, 4.46, 33.7], [-5.47, 4.52, 33.62], [-10.12, 3.28, 33.14], [-4.81, 2.14, 32.5], [-7.27, 2.13, 32.48], [-9.35, 0.98, 31.84], [-6.61, 4.52, 31.4], [-11.5, 2.19, 31.22], [-8.73, 3.29, 30.74], [-5.89, 2.16, 30.19], [-10.78, 4.54, 29.98], [-8.06, 1.0, 29.61], [-10.09, 2.15, 28.86], [-5.21, 4.42, 29.0], [-7.31, 3.31, 28.51], [-11.86, 4.56, 27.64], [-9.36, 4.5, 27.69], [-6.67, 1.03, 27.34], [-10.96, 2.33, 26.41], [-8.64, 1.54, 25.8], [-6.78, 3.32, 26.13], [-1.28, 4.53, 39.54], [-3.77, 4.42, 39.64], [-13.48, 0.92, 39.01], [-3.38, 2.23, 38.54], [-0.83, 2.22, 38.34], [-12.82, 3.23, 37.81], [-2.63, 4.48, 37.19], [-0.12, 4.53, 37.16], [-12.18, 0.93, 36.71], [-14.27, 2.13, 36.03], [-1.96, 2.14, 36.04], [-4.05, 0.98, 35.39], [-1.29, 4.52, 34.91], [-13.57, 4.46, 34.82], [-3.39, 3.29, 34.27], [-0.58, 2.17, 33.7], [-12.86, 2.23, 33.62], [-2.73, 0.98, 33.14], [-12.21, 4.43, 32.5], [-14.66, 4.43, 32.48], [-1.96, 3.28, 31.84], [-14.01, 2.24, 31.31], [-4.1, 4.47, 31.29], [-1.3, 0.98, 30.68], [-13.29, 4.47, 30.05], [-3.39, 2.23, 30.02], [-0.65, 3.26, 29.49], [-2.75, 4.41, 28.9], [-12.56, 2.14, 28.8], [-14.69, 0.98, 28.08], [-4.57, 2.29, 27.73], [-2.09, 2.11, 27.7], [-14.01, 3.3, 27.05], [-4.11, 4.53, 26.61], [-1.54, 4.33, 26.41], [-13.24, 1.11, 26.02]], "largest_force_eV_per_A": 0.067}, "notes_on_the_results": {"warnings": ["The Fermi level has reached r²SCAN's own conduction band, whose carriers hold it back, so the barriers are less sure. The edges are read just behind the relaxed atoms."]}, "run_times": ["structure search with the learned potential PET-MAD and D3 (192 atoms): 545 s on 16 vCPUs (AMD EPYC).", "r²SCAN+rVV10 potentials and edges of a bulk crystal in our DFT code (6 atoms): 4 s on 16 vCPUs (AMD EPYC).", "HSE06 band edges of a bulk crystal in our DFT code (6 atoms): 6 s on 16 vCPUs (AMD EPYC).", "r²SCAN+rVV10 relaxation of a slab in our DFT code, 7 runs (72 to 192 atoms): 89 to 1,881 s each on 16 vCPUs (AMD EPYC, Intel Xeon).", "r²SCAN+rVV10 single point of a slab in our DFT code, 7 runs (72 to 192 atoms): 54 to 446 s each on 16 vCPUs (Intel Xeon)."]}